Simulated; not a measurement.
{"formula": "RbV2PS10", "space_group": "Pc", "property": "Bader charges", "method": {"name": "r²SCAN+rVV10, with Bader's analysis of the density", "program": "our DFT code", "known_error": "In our tests on over 100 crystals, our DFT code's and VASP's mean charges of an element differed by 0.01 e in the median, and by about 0.3 e at most, in perchlorates, where our DFT code's match a calculation with all the electrons."}, "notes": ["Sites are numbered by element in the order of the structure's list, and are given only where an element's atoms differ by 0.05 e or more.", "A Bader charge is not an oxidation state: in a salt it's usually smaller, and in an alloy it also counts how the atoms share the space.", "Our own script averages the atoms' charges, and gives any maximum of the density on a bond between two like atoms of a non-metal or metalloid to those atoms.", "The remaining notes are on the crystal's structure and ground state.", "Without a U, the gap in r²SCAN+rVV10 of a compound with moments on an open d shell can be several times too narrow.", "r²SCAN+rVV10 can choose the wrong magnetic order, or give one to a crystal that really has none."], "caution": "The crystal's structure or ground state is in some doubt; see the notes after the results.", "structure": {"cell": {"a": 6.915, "b": 7.45, "c": 12.808, "beta": 107.76}, "sites": [["Rb", "2a", 0, -0.0079, 0], ["V", "2a", 0.4571, 0.4312, 0.7744], ["V", "2a", 0.4671, 0.436, 0.4965], ["P", "2a", 0.6157, 0.0947, 0.6636], ["S", "2a", 0.2153, 0.3718, 0.3254], ["S", "2a", 0.2153, 0.3702, 0.8689], ["S", "2a", 0.2097, 0.4364, 0.5944], ["S", "2a", 0.3982, 0.3485, 0.1258], ["S", "2a", 0.4141, 0.0997, 0.7513], ["S", "2a", 0.4747, 0.094, 0.4979], ["S", "2a", 0.7194, 0.3595, 0.6802], ["S", "2a", 0.7146, 0.3894, 0.3959], ["S", "2a", 0.7039, 0.3626, 0.9572], ["S", "2a", 0.8255, 0.0933, 0.213]], "relaxed_in": "r²SCAN+rVV10", "starting_structure": "a guess, made by putting other elements into another crystal's structure, and relaxing or resizing it with learned potentials"}, "values": {"mean_charges_e": {"Rb": 0.85, "V": 1.52, "P": 1.75, "S": -0.56}, "charges_of_unlike_sites_e": {"S1": -0.33, "S2": -0.35, "S3": -0.44, "S4": -0.35, "S5": -0.8, "S6": -0.83, "S7": -0.78, "S8": -0.39, "S9": -0.4, "S10": -0.97}, "mean_basin_volumes_Å3": {"Rb": 28.3, "V": 8.8, "P": 9.5, "S": 25.9}}, "ground_state": {"method": "r²SCAN+rVV10", "program": "our DFT code", "energy_above_hull_meV_per_atom": 0, "magnetic_order": "antiferromagnetic"}, "notes_on_the_results": {"notes": ["The remaining notes are on the crystal's structure and ground state.", "The crystal's relaxation moved far from the starting structure."]}, "run_times": {"this_property": ["Our DFT code, r²SCAN+rVV10 single point with Bader charges (56 atoms, 32 k-points, spin-polarised): 3.4 min on 16 vCPUs (Intel Xeon)."]}}